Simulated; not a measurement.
{"property": "wetting of a surface by a metal: the energies of its first pseudomorphic layers", "metal": "Nb", "substrate": "Ir(100)", "series": ["Whole layers on Ir(100), by the metal", "Whole layers of Nb, by the substrate"], "slab": "The slab was cut from the bulk crystal, and its lowest 2 atoms are held. Its cell has 9 atoms.", "method": "Plane-wave PAW DFT, with a dipole correction, a 18×18 k-mesh shifted off Γ and 0.15 eV of Gaussian smearing, from which the energies are extrapolated to none. r²SCAN+rVV10 (cutoff 570 eV) chose the structures. PBEsol (420 eV), rev-vdW-DF2 (420 eV) and RPBE (420 eV) relaxed those again wherever they give a value, with no wider search. Each of these has its own lattice constant. In the DFT code each final energy had a search for lower electronic states with collinear spins, which doesn't try every magnetic order. There is no spin–orbit, zero-point or thermal term, and no vibrations were calculated. The free atom is in each method's lowest state, which needn't be the real atom's.", "search": "Each layer has one atom in the face's smallest cell. It was relaxed from each deep hollow of the best stack so far. Each method then relaxed the best again from a shifted start with no symmetry, while the other places may be saddles. The buried layer began as the first, with its atom and the substrate's top one swapped. The face's smallest cell allows nothing with a longer period, such as a slightly denser or looser layer, a dislocation, a ripple, or an alloy or antiferromagnetic order within a layer, any of which could lie lower. The clean face is unreconstructed too, which favours wetting where the real one reconstructs.", "definitions": "A layer's energy is the best stack's with it less the best without it, for each atom, over the unstrained bulk metal. If the first is negative, a whole layer is lower than large islands on this bare surface, so the metal wets it in equilibrium. If it's positive, this pseudomorphic layer alone doesn't wet.", "known_errors": "This method missed our own mark against measurements. In r²SCAN+rVV10 the first layer's sign gave the observed growth in 29 of 35 pairs, and wrongly said 'wets' in 1 and 'does not wet' in 5, while guessing that metals alone are wetted gets 29. Most of the latter misses are cobalt's. Real growth needn't be in equilibrium, and no nitride or carbide was among those pairs. On twelve of their own faces, metals' layers, which should be zero, were within 0.04 eV of it (about 1% of their cohesive energies). The smallest cell can hold a layer that isn't stable. Growing a stack layer by layer can miss a lower one. ", "doubts": ["Some of these results are doubtful; see the notes after them."], "layers'_energies_over_the_bulk_metal_eV": {"layer 1": {"r²SCAN+rVV10": -0.64, "PBEsol": -0.57, "rev-vdW-DF2": -0.53, "RPBE": -0.45}, "layer 2": {"r²SCAN+rVV10": -0.14, "PBEsol": -0.11, "rev-vdW-DF2": -0.13, "RPBE": -0.12}, "layer 3": {"r²SCAN+rVV10": 0.19, "PBEsol": 0.21, "rev-vdW-DF2": 0.2, "RPBE": 0.19}}, "agreement_on_the_sign": {"layer 1": "all 4 methods agree", "layer 2": "all 4 methods agree", "layer 3": "all 4 methods agree"}, "first_layer's_change_of_the_surface_energy_J_per_m2": {"r²SCAN+rVV10": -1.4, "PBEsol": -1.24, "rev-vdW-DF2": -1.15, "RPBE": -0.96}, "first_layer's_binding_against_free_atoms_eV": {"r²SCAN+rVV10": 7.4, "PBEsol": 8.27, "rev-vdW-DF2": 7.88, "RPBE": 6.84}, "first_layer_buried_under_the_substrate's_top_layer_over_lying_on_it_eV": {"r²SCAN+rVV10": -0.73, "PBEsol": -0.69, "rev-vdW-DF2": -0.78, "RPBE": -0.82}, "free_atom's_unpaired_electrons": {"r²SCAN+rVV10": 5.0, "PBEsol": 5.0, "rev-vdW-DF2": 5.0, "RPBE": 5.0}, "bulk_metal_cohesive_energy_eV": {"r²SCAN+rVV10": 6.76, "PBEsol": 7.7, "rev-vdW-DF2": 7.34, "RPBE": 6.39}, "in_r²SCAN+rVV10": {"surface_cell_ang": [[2.711, 0.0], [0.0, 2.711]], "bulk_metal": "bcc, with a = 3.294 Å", "principal_strains_of_the_layers_percent": {"against its own bcc (100)": [-17.7, -17.7], "against fcc (100) at the same volume per atom": [-7.6, -7.6]}, "clean_slab": {"work_function_eV": 5.73}, "with 1 layer": {"neighbours_beneath_from_the_first_layer_up": ["4 Ir at 2.79 Å, and straight above Ir at a depth of 3.97 Å"], "bader_charges_from_the_first_layer_up_e": [0.53], "Hirshfeld_moments_from_the_first_layer_up_muB": [0.0], "top_layer's_d_band_centre_within_-10_to_8_eV_of_the_Fermi_level_eV": 0.63, "work_function_eV": 4.86, "atoms_ang": ["Ir 0.000 0.000 2.000", "Ir 1.356 1.356 3.917", "Ir 0.000 0.000 5.830", "Ir 1.356 1.356 7.759", "Ir 0.000 0.000 9.667", "Ir 1.356 1.356 11.586", "Ir 0.000 0.000 13.511", "Ir 1.356 1.356 15.404", "Ir 0.000 0.000 17.339", "Nb 1.356 1.356 19.372"]}, "with 2 layers": {"neighbours_beneath_from_the_first_layer_up": ["1 Ir at 2.83 Å and 3 Ir at 2.84 Å, and straight above Ir at a depth of 4.01 Å", "4 Nb at 3.01 Å, and straight above Ir at a depth of 4.41 Å"], "bader_charges_from_the_first_layer_up_e": [0.69, -0.13], "Hirshfeld_moments_from_the_first_layer_up_muB": [0.0, 0.0], "top_layer's_d_band_centre_within_-10_to_8_eV_of_the_Fermi_level_eV": 0.94, "work_function_eV": 4.76, "atoms_ang": ["Ir 0.000 0.000 2.000", "Ir 1.356 1.356 3.917", "Ir -0.001 -0.001 5.830", "Ir 1.354 1.354 7.759", "Ir -0.002 -0.002 9.669", "Ir 1.353 1.353 11.585", "Ir -0.003 -0.003 13.515", "Ir 1.352 1.352 15.411", "Ir -0.004 -0.004 17.333", "Nb 1.351 1.351 19.422", "Nb 2.706 2.706 21.745"]}, "with 3 layers": {"neighbours_beneath_from_the_first_layer_up": ["4 Ir at 2.83 Å, and straight above Ir at a depth of 4.00 Å", "4 Nb at 3.12 Å, and straight above Ir at a depth of 4.53 Å", "4 Nb at 3.04 Å, and straight above Nb at a depth of 4.82 Å"], "bader_charges_from_the_first_layer_up_e": [0.57, 0.09, -0.1], "Hirshfeld_moments_from_the_first_layer_up_muB": [0.0, 0.0, 0.0], "top_layer's_d_band_centre_within_-10_to_8_eV_of_the_Fermi_level_eV": 0.84, "work_function_eV": 4.7, "atoms_ang": ["Ir 0.000 0.000 2.000", "Ir 1.356 1.356 3.917", "Ir 0.000 0.000 5.830", "Ir 1.355 1.355 7.760", "Ir -0.001 -0.001 9.669", "Ir 1.354 1.354 11.586", "Ir -0.002 -0.002 13.513", "Ir 1.354 1.354 15.411", "Ir -0.002 -0.002 17.335", "Nb 1.354 1.354 19.412", "Nb 2.709 2.709 21.868", "Nb 4.065 4.065 24.234"]}, "with the buried layer": {"top_atoms_ang": ["Ir 0.000 0.000 13.494", "Ir 1.356 1.356 15.425", "Nb 0.000 0.000 17.484", "Ir 1.356 1.356 19.391"]}}, "notes_on_the_results": {"doubts": ["The program questioned the state or energy of the free atom in PBEsol (fractionally_occupied_shell) and the free atom in rev-vdW-DF2 (fractionally_occupied_shell)."]}, "run_times": ["r²SCAN+rVV10 relaxation of a bulk metal in the DFT code, 2 runs (1 atoms): 12 to 14 s each on 8 vCPUs (AMD EPYC).", "r²SCAN+rVV10 relaxation of a clean slab (9 atoms): 123 s on 16 vCPUs (AMD EPYC).", "r²SCAN+rVV10 relaxation of whole layers, with the search for lower states, in the DFT code, 4 runs (10 to 12 atoms): 239 to 426 s each on 8 vCPUs (AMD EPYC).", "r²SCAN+rVV10 relaxation of whole layers from a shifted start, with no symmetry, in the DFT code, 8 runs (10 to 12 atoms): 135 to 268 s each on 8 vCPUs (AMD EPYC).", "PBEsol relaxation of a bulk metal in the DFT code, 2 runs (1 atoms): 8 s each on 8 vCPUs (AMD EPYC).", "PBEsol relaxation of a clean slab (9 atoms): 9 s on 16 vCPUs (AMD EPYC).", "PBEsol relaxation of whole layers, with the search for lower states, in the DFT code, 4 runs (10 to 12 atoms): 88 to 148 s each on 8 vCPUs (AMD EPYC).", "PBEsol relaxation of whole layers from a shifted start, with no symmetry, in the DFT code, 4 runs (10 to 12 atoms): 61 to 101 s each on 8 vCPUs (AMD EPYC).", "rev-vdW-DF2 relaxation of a bulk metal in the DFT code, 2 runs (1 atoms): 7 to 9 s each on 8 vCPUs (AMD EPYC).", "rev-vdW-DF2 relaxation of a clean slab (9 atoms): 11 s on 16 vCPUs (AMD EPYC).", "rev-vdW-DF2 relaxation of whole layers, with the search for lower states, in the DFT code, 4 runs (10 to 12 atoms): 72 to 157 s each on 8 vCPUs (AMD EPYC).", "rev-vdW-DF2 relaxation of whole layers from a shifted start, with no symmetry, in the DFT code, 4 runs (10 to 12 atoms): 58 to 79 s each on 8 vCPUs (AMD EPYC).", "RPBE relaxation of a bulk metal in the DFT code, 2 runs (1 atoms): 8 to 9 s each on 8 vCPUs (AMD EPYC).", "RPBE relaxation of a clean slab (9 atoms): 9 s on 16 vCPUs (AMD EPYC).", "RPBE relaxation of whole layers, with the search for lower states, in the DFT code, 4 runs (10 to 12 atoms): 130 to 149 s each on 8 vCPUs (AMD EPYC).", "RPBE relaxation of whole layers from a shifted start, with no symmetry, in the DFT code, 4 runs (10 to 12 atoms): 60 to 104 s each on 8 vCPUs (AMD EPYC).", "r²SCAN+rVV10 single point of a clean slab, with the search for lower states, in the DFT code (9 atoms): 98 s on 16 vCPUs (AMD EPYC).", "r²SCAN+rVV10 states of a free atom in the DFT code (1 atoms): 95 s on 8 vCPUs (AMD EPYC).", "PBEsol single point of a clean slab, with the search for lower states, in the DFT code (9 atoms): 37 s on 16 vCPUs (AMD EPYC).", "PBEsol states of a free atom in the DFT code (1 atoms): 28 s on 8 vCPUs (AMD EPYC).", "rev-vdW-DF2 single point of a clean slab, with the search for lower states, in the DFT code (9 atoms): 44 s on 16 vCPUs (AMD EPYC).", "rev-vdW-DF2 states of a free atom in the DFT code (1 atoms): 267 s on 8 vCPUs (AMD EPYC).", "RPBE single point of a clean slab, with the search for lower states, in the DFT code (9 atoms): 42 s on 16 vCPUs (AMD EPYC).", "RPBE states of a free atom in the DFT code (1 atoms): 17 s on 8 vCPUs (AMD EPYC)."]}